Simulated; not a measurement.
{"material": "P6₃mc AlN(0001)A on R-3m RbSmO₂(0001)", "family": "junctions of semiconductors and insulators", "design": {"substrate": "RbSmO2", "film": "AlN", "fit": 1}, "method": "One abrupt interface between two stoichiometric slabs in vacuum, at 0 K, with the film strained to the substrate. Indices are on the axes of each space group's standard setting. Each crystal was relaxed beforehand in r²SCAN+rVV10 in VASP. The learned potential PET-MAD ranked its faces and endings, and with D3 chose the arrangement, and but for magnetic metals and some other magnets set the film's thinning and inner displacements and each slab's far face, which DFT holds as they are. r²SCAN+rVV10 in our DFT code (PAW, 480 eV, dipole correction) relaxed up to 6 Å on each side of the interface, and the same atoms of each slab alone, for up to three pairs of endings. The values are those of the pair with the highest work of separation less the cost of its two cuts, which is the potential's less what the bare slabs gain in DFT. Band edges are those of the unstrained bulk crystals in HSE06, plus any spin–orbit shift from r²SCAN in VASP, lined up by the atoms' potentials in each slab's middle, and followed to the interface along any field there.", "check_against_measurements": {"summary": "The valence offsets were compared with published measurements on 103 pairs, whatever face was measured, and the conduction offsets on 40, many of them derived from measured gaps. They were 0.91 and 0.93 eV off (root mean square). Half of the valence offsets were within 0.38 eV, but 19 missed by over 1 eV, and the worst by 3.9 eV. Sorted afterwards, those with a face that is said to be made neutral by a partly filled plane, or with a warning of a field, did no better than predicting no change, and those with a gap of over 6 eV were about 1.2 eV off. The work and the dipole are unchecked. About a fifth of the library was added after this comparison: most of its magnets, ordered alloys and semimetals, every crystal of over 24 atoms, and those with Pr, Nd or a noble gas.", "properties": {"valence offset": {"bar": "missed, with a mean error in a change of 0.92 eV, against a bar of 0.35 and 1.76 for predicting no change", "least_change_taken_as_resolved": "0.95 eV"}, "conduction offset": {"bar": "missed, with a mean error in a change of 0.70 eV, against a bar of 0.35 and 1.42 for predicting no change", "least_change_taken_as_resolved": "0.95 eV"}}}, "known_limit": "Where our DFT code holds a lanthanide's 4f shell in the core, it uses pslibrary's PAW files with an added f projector. That projector was set by agreement with VASP, so a repeat in VASP isn't wholly independent.", "warnings": ["The 4f electrons of Sm are held in the core, as for a trivalent atom, by pslibrary's PAW files with an added f projector that was set by agreement with VASP.", "Nothing tests how far the two crystals would react in time, or whether this interface could be grown. Other faces, endings or oxygen contents can give very different values."], "caution": "Some of these results are doubtful; see the notes after them.", "substrate": {"formula": "RbSmO2", "space_group": "R-3m", "lattice_lengths_A": [3.572, 3.572, 19.51], "face": "(0001)", "cells_in_the_ending": 2, "outer_planes_before_relaxing": "Rb, O₂ at 2.1 Å", "on_the_relaxed_bare_face": "each element's outermost atom lies at a depth of 0.0 Å for Rb, 1.8 Å for O and 2.9 Å for Sm", "hse06_gap_eV": 4.88, "r2scan_rvv10_gap_without_spin_orbit_coupling_eV": 3.89, "spin_orbit_coupling_included": true, "bare_ionisation_energy_eV": 2.3, "bare_electron_affinity_eV": -2.58}, "film": {"formula": "AlN", "space_group": "P6_3mc", "lattice_lengths_A": [3.102, 3.102, 4.972], "face": "(0001)A", "cells_in_the_ending": 4, "outer_planes_before_relaxing": "Al₃, N₄ at 0.6 Å, Al₄ at 2.5 Å", "on_the_relaxed_bare_face": "each element's outermost atom lies at a depth of 0.0 Å for Al and 0.2 Å for N", "note": "The lattice lengths are the unstrained crystal's, and the bare levels the strained film's.", "hse06_gap_eV": 5.64, "r2scan_rvv10_gap_without_spin_orbit_coupling_eV": 4.88, "spin_orbit_coupling_included": false, "bare_ionisation_energy_eV": 5.83, "bare_electron_affinity_eV": 0.19}, "fit": "8 cells of AlN(0001)A on 6 of RbSmO₂(0001), with [11-20] along [1-100], in 66.3 Å² and 216 atoms; the film is strained by −0.3% and −0.3% in the plane and +0.2% along its normal", "values": {"valence_offset_eV": -2.26, "conduction_offset_eV": -1.5, "work_of_separation_J_per_m2": 0.55, "shortest_distance_across_A": 2.94, "interface_dipole_eV": 1.28, "alignment": "staggered (type II), with the lower conduction edge in AlN and the higher valence edge in RbSmO₂"}, "standard_errors": {}, "definitions": {"valence_offset_eV": "The film's valence edge less the substrate's.", "conduction_offset_eV": "The film's conduction edge less the substrate's.", "work_of_separation_J_per_m2": "The energy to part the interface into two relaxed slabs, with the film still strained.", "shortest_distance_across_A": "The shortest distance between an atom of the substrate and one of the film.", "interface_dipole_eV": "How far joining raises the film's levels against the substrate's, from where a common vacuum level puts them."}, "search": ["the learned potential PET-MAD, with D3's dispersion, relaxed 32 placings of 2 pairs of endings, and has a work of separation of 0.67 J/m² for this one", "RbSmO₂(0001) is made neutral by a partly filled outer plane, and ends, before relaxing and in 2 cells of its face, in Rb, O₂ at 2.1 Å", "AlN(0001)A is made neutral by a partly filled outer plane, and ends, before relaxing and in 4 cells of its face, in Al₃, N₄ at 0.6 Å, Al₄ at 2.5 Å", "the potential has no spin, and was given Y in place of Sm"], "other_endings": ["in the same DFT with AlN ending in N, Al₄ at 1.9 Å, N₄ at 2.5 Å, which ranks 0.30 J/m² behind: valence offset −3.17 eV, conduction offset −2.41 eV, dipole +2.74 eV and work of separation 0.49 J/m², with a bare ionisation energy of 8.21 eV for AlN and N–Rb nearest across (its joined cell's furthest atom, of N, moved 1.92 Å; less sure, for a field in a slab, next to no gap in the joined cell, states deep in a bare slab's gap, a rearranged joined cell and a rearranged bare slab)"], "bonding": "shortest distance across 2.94 Å (N–Rb, the film's atom first); contacts within 1.17 times their covalent radii and 0.7 Å of both atoms' shortest: N–Rb 13.6 per nm² at 2.94–3.31 Å, Al–Rb 4.5 per nm² at 3.15–3.17 Å", "structure": {"cell_A": [[-5.358, -3.093, 0.0], [5.358, -9.28, 0.0], [0.0, 0.0, 56.0]], "symbols": "Rb O O Sm Sm O O Rb Rb O O Sm Sm O O Rb Rb O O Sm Sm O O Rb Rb O O Sm Sm O O Rb Rb O O Sm Sm O O Rb Rb O O Sm Sm O O Rb Rb O O Sm Sm O O Rb Rb O O Sm Sm O O Rb Rb O O Sm Sm O O Rb Al N N N N Al Al Al Al N N N N Al Al Al Al N N N N Al Al Al Al N N N N Al Al Al Al N N N N Al Al Al Al N N N N Al Al Al Al N N N N Al Al Al Al N N N N Al Al Al Al N N N N Al Al Al Al N N N N Al Al Al Al N N N N Al Al Al Al N N N N Al Al Al Al N N N N Al Al Al Al N N N N Al Al Al Al N N N N Al Al Al Al N N N N Al Al Al Al N N N N Al Al Al Al N N N N Al Al Al", "substrate_atoms": 72, "positions_from_the_learned_potential_A": [[-0.13, -6.27, 7.01], [-1.74, -7.19, 8.95], [1.71, -7.26, 8.82], [1.8, -5.15, 9.9], [-0.02, -8.26, 10.03], [0.02, -6.17, 11.12], [3.53, -6.21, 11.07], [1.79, -7.22, 13.16], [-1.79, -7.22, 13.16], [0.0, -8.25, 15.23], [1.79, -5.16, 15.23], [3.57, -6.19, 16.41], [0.0, -6.19, 16.41], [1.79, -7.22, 17.59], [-1.79, -7.22, 17.59], [1.79, -5.16, 19.66], [0.0, -8.25, 19.66], [-0.0, -6.17, 21.65], [-1.78, -9.28, 21.62], [-1.79, -7.17, 22.88], [1.77, -7.18, 22.76], [1.82, -5.18, 23.86], [0.02, -8.29, 23.87], [-1.84, -9.19, 25.9], [-1.92, -3.17, 7.01], [-3.53, -4.1, 8.95], [-0.08, -4.17, 8.82], [0.01, -2.06, 9.9], [-1.81, -5.17, 10.03], [-1.76, -3.08, 11.12], [1.74, -3.12, 11.07], [0.0, -4.12, 13.16], [-3.57, -4.12, 13.16], [-1.79, -5.16, 15.23], [0.0, -2.06, 15.23], [1.79, -3.09, 16.41], [-1.79, -3.09, 16.41], [-0.0, -4.12, 17.59], [-3.57, -4.12, 17.59], [0.0, -2.06, 19.66], [-1.79, -5.16, 19.66], [-1.79, -3.09, 21.65], [-3.56, -6.17, 21.68], [-3.59, -4.13, 22.89], [0.03, -4.13, 22.89], [-0.04, -2.05, 23.87], [-1.78, -5.13, 23.89], [-1.75, -3.13, 25.9], [1.66, -9.36, 7.01], [0.04, -10.29, 8.95], [3.5, -10.35, 8.82], [3.58, -8.24, 9.9], [1.77, -11.35, 10.03], [1.81, -9.27, 11.12], [5.32, -9.3, 11.07], [3.57, -10.31, 13.16], [0.0, -10.31, 13.16], [1.79, -11.34, 15.23], [3.57, -8.25, 15.23], [5.36, -9.28, 16.41], [1.79, -9.28, 16.41], [3.57, -10.31, 17.59], [-0.0, -10.31, 17.59], [3.57, -8.25, 19.66], [1.79, -11.34, 19.66], [1.78, -9.28, 21.6], [0.0, -12.37, 21.63], [-0.03, -10.33, 22.77], [-1.76, -1.05, 22.76], [3.54, -8.22, 23.84], [1.8, -11.3, 23.87], [1.82, -9.27, 25.51], [-0.97, -4.62, 48.99], [2.62, -4.57, 47.84], [-2.59, -4.61, 48.17], [-0.12, -6.08, 48.09], [-0.08, -3.17, 48.16], [-1.85, -2.94, 47.4], [-1.83, -6.25, 47.29], [0.84, -1.51, 47.77], [0.91, -4.62, 47.42], [-1.78, -3.08, 45.55], [-1.79, -6.16, 45.49], [-4.44, -4.62, 45.74], [0.89, -4.6, 45.56], [2.67, -4.63, 45.0], [-2.69, -4.61, 45.01], [0.03, -6.18, 45.03], [0.01, -3.05, 45.04], [-2.68, -7.7, 43.15], [-2.68, -4.61, 43.15], [-0.01, -6.16, 43.15], [-0.01, -3.06, 43.15], [-1.79, -3.06, 42.56], [-1.79, -6.16, 42.56], [-4.47, -4.61, 42.56], [0.89, -4.61, 42.56], [-1.79, -3.06, 40.66], [-1.79, -6.15, 40.66], [-4.47, -4.61, 40.66], [0.89, -4.61, 40.66], [-2.68, -7.7, 40.07], [-2.68, -4.61, 40.07], [-0.0, -6.15, 40.07], [-0.0, -3.06, 40.07], [-2.68, -7.7, 38.17], [-2.68, -4.61, 38.17], [-0.01, -6.16, 38.17], [-0.01, -3.06, 38.17], [-1.79, -3.06, 37.58], [-1.79, -6.16, 37.58], [-4.47, -4.61, 37.58], [0.89, -4.61, 37.58], [-1.79, -3.06, 35.68], [-1.79, -6.15, 35.68], [-4.47, -4.61, 35.68], [0.89, -4.61, 35.68], [-2.68, -7.7, 35.09], [-2.68, -4.61, 35.09], [-0.0, -6.15, 35.09], [-0.0, -3.06, 35.09], [-2.68, -7.7, 33.19], [-2.68, -4.61, 33.19], [-0.01, -6.16, 33.19], [-0.01, -3.06, 33.19], [-1.79, -3.07, 32.63], [-1.8, -6.15, 32.62], [-4.46, -4.62, 32.62], [0.89, -4.6, 32.62], [-1.78, -3.08, 30.76], [-1.8, -6.15, 30.7], [-4.46, -4.63, 30.72], [0.89, -4.6, 30.7], [-2.66, -7.74, 30.09], [-2.66, -4.57, 30.09], [-0.02, -6.13, 30.23], [-0.05, -3.07, 30.09], [-2.7, -7.68, 28.23], [-2.71, -4.63, 28.23], [-0.02, -6.14, 28.22], [0.01, -3.07, 28.23], [-1.84, -6.15, 27.99], [0.91, -1.57, 27.98], [0.91, -4.57, 28.0], [4.39, -7.71, 48.99], [2.62, -10.75, 47.84], [2.77, -7.71, 48.17], [5.24, -9.18, 48.09], [-0.08, -9.35, 48.16], [-1.85, -9.13, 47.4], [3.53, -9.35, 47.29], [0.84, -7.7, 47.77], [0.91, -10.81, 47.42], [-1.78, -9.27, 45.55], [3.57, -9.25, 45.49], [0.92, -7.71, 45.74], [0.89, -10.79, 45.56], [2.67, -10.82, 45.0], [2.67, -7.71, 45.01], [-5.33, -3.08, 45.03], [0.01, -9.24, 45.04], [2.67, -10.8, 43.15], [2.67, -7.7, 43.15], [-0.01, -12.34, 43.15], [-0.01, -9.25, 43.15], [-1.79, -9.25, 42.56], [3.57, -9.25, 42.56], [0.89, -7.7, 42.56], [0.89, -10.8, 42.56], [-1.79, -9.25, 40.66], [3.57, -9.25, 40.66], [0.89, -7.7, 40.66], [0.89, -10.79, 40.66], [2.68, -10.79, 40.07], [2.68, -7.7, 40.07], [-0.0, -12.34, 40.07], [-0.0, -9.25, 40.07], [2.67, -10.8, 38.17], [2.67, -7.7, 38.17], [-0.01, -12.34, 38.17], [-0.01, -9.25, 38.17], [-1.79, -9.25, 37.58], [3.57, -9.25, 37.58], [0.89, -7.7, 37.58], [0.89, -10.8, 37.58], [-1.79, -9.25, 35.68], [3.57, -9.25, 35.68], [0.89, -7.7, 35.68], [0.89, -10.79, 35.68], [2.68, -10.79, 35.09], [2.68, -7.7, 35.09], [-0.0, -12.34, 35.09], [-0.0, -9.25, 35.09], [2.67, -10.8, 33.19], [2.67, -7.7, 33.19], [-0.01, -12.34, 33.19], [-0.01, -9.25, 33.19], [-1.79, -9.24, 32.64], [3.56, -9.25, 32.62], [0.89, -7.7, 32.61], [0.89, -10.79, 32.62], [-1.8, -9.24, 30.77], [3.57, -9.25, 30.68], [0.88, -7.69, 30.67], [0.89, -10.8, 30.69], [-2.65, -1.58, 30.12], [2.7, -7.64, 30.12], [-5.34, -3.09, 30.26], [-0.07, -9.25, 30.12], [2.66, -10.77, 28.26], [2.65, -7.73, 28.26], [0.01, -12.37, 28.26], [0.02, -9.26, 28.26], [3.54, -9.25, 28.17], [0.89, -7.72, 28.16], [0.9, -10.78, 28.16]], "relaxed_positions_A": [[-0.13, -6.27, 7.01], [-1.74, -7.19, 8.95], [1.71, -7.26, 8.82], [1.8, -5.15, 9.9], [-0.02, -8.26, 10.03], [0.02, -6.17, 11.12], [3.53, -6.21, 11.07], [1.79, -7.22, 13.16], [-1.79, -7.22, 13.16], [0.0, -8.25, 15.23], [1.79, -5.16, 15.23], [3.57, -6.19, 16.41], [0.0, -6.19, 16.41], [1.79, -7.22, 17.59], [-1.79, -7.22, 17.59], [1.79, -5.16, 19.66], [0.0, -8.25, 19.66], [-0.03, -6.16, 21.7], [-1.79, -9.26, 21.66], [-1.79, -7.18, 22.96], [1.77, -7.18, 22.8], [1.82, -5.2, 24.01], [0.02, -8.3, 23.99], [-1.81, -9.22, 25.97], [-1.92, -3.17, 7.01], [-3.53, -4.1, 8.95], [-0.08, -4.17, 8.82], [0.01, -2.06, 9.9], [-1.81, -5.17, 10.03], [-1.76, -3.08, 11.12], [1.74, -3.12, 11.07], [0.0, -4.12, 13.16], [-3.57, -4.12, 13.16], [-1.79, -5.16, 15.23], [0.0, -2.06, 15.23], [1.79, -3.09, 16.41], [-1.79, -3.09, 16.41], [0.0, -4.12, 17.59], [-3.57, -4.12, 17.59], [0.0, -2.06, 19.66], [-1.79, -5.16, 19.66], [-1.78, -3.12, 21.71], [-3.57, -6.18, 21.75], [-3.59, -4.14, 22.97], [0.02, -4.13, 22.97], [-0.06, -2.05, 24.02], [-1.79, -5.13, 24.06], [-1.76, -3.1, 25.98], [1.66, -9.36, 7.01], [0.04, -10.29, 8.95], [3.5, -10.35, 8.82], [3.58, -8.24, 9.9], [1.77, -11.35, 10.03], [1.81, -9.27, 11.12], [5.32, -9.3, 11.07], [3.57, -10.31, 13.16], [0.0, -10.31, 13.16], [1.79, -11.34, 15.23], [3.57, -8.25, 15.23], [5.36, -9.28, 16.41], [1.79, -9.28, 16.41], [3.57, -10.31, 17.59], [0.0, -10.31, 17.59], [3.57, -8.25, 19.66], [1.79, -11.34, 19.66], [1.78, -9.28, 21.64], [0.02, -12.39, 21.67], [-0.02, -10.33, 22.81], [-1.76, -1.05, 22.8], [3.54, -8.22, 23.95], [1.81, -11.29, 23.99], [1.82, -9.26, 25.58], [-0.97, -4.62, 49.1], [2.62, -4.57, 47.95], [-2.59, -4.61, 48.29], [-0.12, -6.08, 48.2], [-0.08, -3.17, 48.27], [-1.85, -2.94, 47.52], [-1.83, -6.26, 47.4], [0.84, -1.51, 47.88], [0.91, -4.62, 47.53], [-1.78, -3.09, 45.66], [-1.79, -6.16, 45.61], [-4.44, -4.62, 45.85], [0.89, -4.6, 45.68], [2.67, -4.64, 45.12], [-2.69, -4.61, 45.13], [0.03, -6.18, 45.14], [0.01, -3.05, 45.16], [-2.68, -7.7, 43.27], [-2.68, -4.61, 43.27], [-0.01, -6.16, 43.27], [-0.01, -3.06, 43.27], [-1.79, -3.06, 42.68], [-1.79, -6.16, 42.68], [-4.47, -4.61, 42.68], [0.89, -4.61, 42.68], [-1.79, -3.06, 40.78], [-1.79, -6.16, 40.78], [-4.47, -4.61, 40.78], [0.89, -4.61, 40.78], [-2.68, -7.7, 40.19], [-2.68, -4.61, 40.19], [-0.0, -6.16, 40.19], [-0.0, -3.06, 40.19], [-2.68, -7.7, 38.29], [-2.68, -4.61, 38.29], [-0.01, -6.16, 38.29], [-0.01, -3.06, 38.29], [-1.79, -3.06, 37.7], [-1.79, -6.16, 37.7], [-4.47, -4.61, 37.7], [0.89, -4.61, 37.7], [-1.79, -3.06, 35.8], [-1.79, -6.16, 35.8], [-4.47, -4.61, 35.8], [0.89, -4.61, 35.8], [-2.68, -7.7, 35.21], [-2.68, -4.61, 35.21], [-0.0, -6.16, 35.21], [-0.0, -3.06, 35.21], [-2.68, -7.7, 33.31], [-2.68, -4.61, 33.31], [-0.01, -6.16, 33.31], [-0.01, -3.06, 33.31], [-1.79, -3.07, 32.72], [-1.8, -6.16, 32.71], [-4.46, -4.62, 32.72], [0.89, -4.6, 32.71], [-1.78, -3.08, 30.86], [-1.8, -6.15, 30.81], [-4.46, -4.63, 30.82], [0.89, -4.61, 30.8], [-2.66, -7.73, 30.17], [-2.66, -4.58, 30.17], [-0.02, -6.13, 30.3], [-0.04, -3.07, 30.17], [-2.69, -7.68, 28.31], [-2.7, -4.63, 28.32], [-0.01, -6.14, 28.32], [0.02, -3.07, 28.32], [-1.84, -6.15, 28.03], [0.91, -1.56, 28.04], [0.92, -4.57, 28.03], [4.39, -7.71, 49.1], [2.62, -10.76, 47.95], [2.77, -7.71, 48.29], [5.24, -9.18, 48.2], [-0.08, -9.36, 48.27], [-1.85, -9.13, 47.52], [3.53, -9.35, 47.4], [0.84, -7.7, 47.88], [0.91, -10.81, 47.53], [-1.78, -9.27, 45.66], [3.57, -9.26, 45.61], [0.92, -7.72, 45.85], [0.89, -10.79, 45.68], [2.67, -10.82, 45.12], [2.67, -7.71, 45.13], [-5.33, -3.09, 45.14], [0.01, -9.24, 45.16], [2.67, -10.8, 43.27], [2.67, -7.7, 43.27], [-0.01, -12.34, 43.27], [-0.01, -9.25, 43.27], [-1.79, -9.25, 42.68], [3.57, -9.25, 42.68], [0.89, -7.7, 42.68], [0.89, -10.8, 42.68], [-1.79, -9.25, 40.78], [3.57, -9.25, 40.78], [0.89, -7.7, 40.78], [0.89, -10.8, 40.78], [2.68, -10.8, 40.19], [2.68, -7.7, 40.19], [-0.0, -12.34, 40.19], [-0.0, -9.25, 40.19], [2.67, -10.8, 38.29], [2.67, -7.7, 38.29], [-0.01, -12.34, 38.29], [-0.01, -9.25, 38.29], [-1.79, -9.25, 37.7], [3.57, -9.25, 37.7], [0.89, -7.7, 37.7], [0.89, -10.8, 37.7], [-1.79, -9.25, 35.8], [3.57, -9.25, 35.8], [0.89, -7.7, 35.8], [0.89, -10.8, 35.8], [2.68, -10.8, 35.21], [2.68, -7.7, 35.21], [-0.0, -12.34, 35.21], [-0.0, -9.25, 35.21], [2.67, -10.8, 33.31], [2.67, -7.7, 33.31], [-0.01, -12.34, 33.31], [-0.01, -9.25, 33.31], [-1.79, -9.24, 32.73], [3.56, -9.25, 32.72], [0.89, -7.7, 32.71], [0.89, -10.79, 32.72], [-1.8, -9.24, 30.87], [3.57, -9.25, 30.8], [0.88, -7.69, 30.79], [0.89, -10.8, 30.8], [-2.65, -1.57, 30.21], [2.7, -7.65, 30.21], [-5.35, -3.09, 30.33], [-0.06, -9.25, 30.21], [2.66, -10.78, 28.36], [2.66, -7.72, 28.36], [0.0, -12.36, 28.36], [0.02, -9.25, 28.36], [3.54, -9.25, 28.22], [0.9, -7.73, 28.2], [0.9, -10.78, 28.21]], "largest_force_eV_per_A": 0.03}, "notes_on_the_results": {"warnings": ["Alone, the slab of RbSmO₂ has states deep in its gap, as a face that isn't fully reconstructed does. Its bare levels, the dipole and the work may therefore be far from a real surface's, and so may the line-up where the crystals hardly bond.", "Alone, the slab of AlN carries a field, by which its bare levels were moved 0.41 eV.", "Alone, the slab of AlN has states deep in its gap, as a face that isn't fully reconstructed does. Its bare levels, the dipole and the work may therefore be far from a real surface's, and so may the line-up where the crystals hardly bond.", "The joined cell has next to no gap in r²SCAN, so the offsets depend on how the states there are filled.", "The joined cell has rearranged, moving an atom of Rb in RbSmO₂ by 3.6 Å, and another search could end elsewhere.", "Alone, the slab of RbSmO₂ has rearranged, moving an atom of Rb by 3.4 Å, much as in the joined cell. Its bare levels are that slab's, and the work is measured against it."]}, "run_times": ["structure search with the learned potential PET-MAD and D3 (216 atoms): 1,118 s on 16 vCPUs (AMD EPYC).", "r²SCAN+rVV10 potentials and edges of a bulk crystal in our DFT code, 2 runs (4 atoms): 4 to 6 s each on 16 vCPUs (AMD EPYC, Intel Xeon).", "HSE06 band edges of a bulk crystal in our DFT code (4 atoms): 40 s on 16 vCPUs (AMD EPYC).", "HSE06 band edges of a bulk crystal in our DFT code (4 atoms): 8 s on 16 vCPUs (Intel Xeon).", "r²SCAN+rVV10 relaxation of a slab in our DFT code, 5 runs (72 to 216 atoms): 128 to 1,328 s each on 16 vCPUs (Intel Xeon).", "r²SCAN+rVV10 single point of a slab in our DFT code, 5 runs (72 to 216 atoms): 44 to 535 s each on 16 vCPUs (Intel Xeon)."]}